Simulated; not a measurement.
{"property": "segregation of a dopant, solute or vacancy to a planar fault", "host": "Cu", "host_structure": "fcc", "fault": "top of the slip by 1/2[1 -1 0] on (1 1 0)", "guest": "Ge on a site of Cu", "series": ["Guests on sites of Cu at the top of the slip by 1/2[1 -1 0] on (1 1 0) in fcc Cu"], "definition": "A segregation energy is that of the cell with the guest at a site, less that with it at the reference, 10.8 Å from the fault's middle. A negative one means that the fault binds the guest. The crystal has slipped by 0.50 of the vector, where its energy is highest, so a negative one lowers the barrier to slip.", "method": "r²SCAN, with plane waves and PAW, in a fixed periodic cell of 136 sites, in which the faults lie 22 Å apart and the guest 8.8 Å from its images. The learned potential PET-MAD, which knows no charge, relaxed 15 starts, with the guest or its neighbours pushed off each site. r²SCAN relaxed every atom, from each ideal site, keeping each start's symmetry, with each atomic plane's centre held sideways. The plane waves faded out smoothly about a cutoff of 450 eV, with Gaussian smearing of 0.2 eV, and energies are taken to zero width. It was relaxed on 4×4×1 k-points, and its energy is on 7×7×2. The DFT code's search for lower electronic states ran on each final structure, on the coarser mesh, and included magnetic ones. PBEsol and RPBE repeated the main sites as single points on r²SCAN's structures, at 360 and 360 eV. The structures were scaled by 0.997 for PBEsol and 1.027 for RPBE, which brings the pure host to that functional's own volume. There is no spin–orbit coupling, and no vibration or temperature. Neighbours are listed out to 3.08 Å, or to 1.22 times the nearest one's distance if that is more.", "known_errors": "These segregation energies haven't been checked against measurements. Wider or longer cells, or denser k-meshes, moved the energies of ten substitutional solutes in nonmagnetic elemental metals by 0.005 eV (5%) on average, and at most by 0.02. Larger cells weren't tried in compounds. A search with three times the starts and no symmetry changed one of 13 cases drawn at random, none of them an interstitial, by over 0.01 eV. That was Ni in TiN, by 0.06, which can leave its site in several directions. A metal's expansion is an estimate, corrected by the finer mesh's stress and a guessed stiffness, and can differ by 0.05 Å from its relaxed structure's.", "segregation_energy_on_the_site_nearest_the_fault's_middle_eV": {"r2SCAN": -0.223, "PBEsol": -0.241, "RPBE": -0.218}, "agreement": "The methods agree on the sign. They span 0.023, or 10% of their mean size.", "sites": [{"height_ang": -0.75, "segregation_energy_eV": {"r2SCAN": -0.223, "PBEsol": -0.241, "RPBE": -0.218}, "r2SCAN": {"without_the_guest": {"neighbours_ang": "2 Cu at 2.328, 1 Cu at 2.465, 4 Cu at 2.476, 2 Cu at 2.528, 2 Cu at 2.932", "bader_charge_e": -0.02}, "neighbours_ang": "2 Cu at 2.343, 5 Cu at 2.476, 2 Cu at 2.576, 2 Cu at 3.017", "move_off_the_site_ang": 0.04, "bader_charge_e": -0.01, "segregation_on_the_coarser_mesh_eV": -0.236}}, {"height_ang": -1.9, "segregation_energy_eV": {"r2SCAN": -0.101, "PBEsol": -0.108, "RPBE": -0.083}, "r2SCAN": {"without_the_guest": {"neighbours_ang": "4 Cu at 2.476, 2 Cu at 2.528, 4 Cu at 2.551, 1 Cu at 2.557, 2 Cu at 2.932", "bader_charge_e": 0.01}, "neighbours_ang": "4 Cu at 2.490, 2 Cu at 2.554, 4 Cu at 2.574, 1 Cu at 2.578, 2 Cu at 2.982", "move_off_the_site_ang": 0.0, "bader_charge_e": -0.02, "segregation_on_the_coarser_mesh_eV": -0.123}}, {"height_ang": -3.21, "segregation_energy_eV": {"r2SCAN": -0.041}, "r2SCAN": {"without_the_guest": {"neighbours_ang": "1 Cu at 2.465, 1 Cu at 2.514, 4 Cu at 2.520, 2 Cu at 2.528, 4 Cu at 2.551", "bader_charge_e": 0.0}, "neighbours_ang": "1 Cu at 2.487, 4 Cu at 2.545, 3 Cu at 2.551, 4 Cu at 2.575", "move_off_the_site_ang": 0.01, "bader_charge_e": -0.03, "segregation_on_the_coarser_mesh_eV": -0.062}}, {"height_ang": -9.52, "segregation_energy_eV": {"r2SCAN": -0.009}, "r2SCAN": {"without_the_guest": {"neighbours_ang": "12 Cu at 2.529", "bader_charge_e": 0.0}, "neighbours_ang": "10 Cu at 2.551, 2 Cu at 2.558", "move_off_the_site_ang": 0.0, "bader_charge_e": -0.04, "segregation_on_the_coarser_mesh_eV": -0.02}}, {"height_ang": 10.78, "role": "the reference", "stands_at_eV": 0.0, "r2SCAN": {"without_the_guest": {"neighbours_ang": "12 Cu at 2.529", "bader_charge_e": 0.0}, "neighbours_ang": "10 Cu at 2.551, 2 Cu at 2.556", "move_off_the_site_ang": 0.0, "bader_charge_e": -0.04}}], "relaxation_volume_at_the_reference_from_the_cell's_pressure_r2SCAN_ang3": 3.5, "clean_fault_r2SCAN": {"energy_mJ_per_m2": 772, "expansion_along_the_normal_ang": 0.07, "volume_for_each_site_ang3": 11.47}, "perfect_crystal_r2SCAN": {"space_group": "Fm-3m (225)", "unstrained_cell_to_which_the_indices_refer": {"a_ang": 3.576, "b_ang": 3.576, "c_ang": 3.576, "alpha": 90.0, "beta": 90.0, "gamma": 90.0}, "bulk_modulus_at_fixed_shape_and_sites_GPa": 162}, "structures_r2SCAN": {"about": "The atoms are those nearest the guest, in Å from it, with z along the fault's normal.", "cell_ang": [[5.057, -7.151, 0.0], [5.057, 7.151, 0.0], [0.0, -1.788, 21.56]], "at_a_height_of_-0.75_ang": ["Ge 0.000 0.000 0.000", "Cu 0.000 -1.765 1.540", "Cu 0.000 1.766 1.541", "Cu 1.280 1.791 -1.130", "Cu -1.280 1.791 -1.130", "Cu 0.000 -0.003 -2.476", "Cu -1.280 -1.795 -1.129", "Cu 1.280 -1.795 -1.129", "Cu 2.576 -0.002 0.043", "Cu -2.576 -0.002 0.043", "Cu 1.281 0.000 2.731", "Cu -1.281 0.000 2.731", "Cu 2.547 1.793 1.545", "Cu -2.545 -1.795 1.546", "Cu -2.547 1.793 1.545", "Cu 2.545 -1.795 1.546", "Cu 2.540 -0.001 -2.437", "Cu -2.540 -0.001 -2.437", "Cu 0.000 3.572 0.044", "Cu 0.000 -3.576 0.050", "Cu 1.268 1.790 -3.685", "Cu -1.268 1.790 -3.685", "Cu -1.268 -1.794 -3.685", "Cu 1.268 -1.794 -3.685", "Cu 0.000 3.564 -2.435", "Cu 0.000 -3.568 -2.431", "Cu 3.801 1.799 -1.124", "Cu -3.801 1.799 -1.124", "Cu -2.530 -3.576 0.041", "Cu 2.530 -3.576 0.041"], "at_the_reference": ["Ge 0.000 0.000 0.000", "Cu 1.275 -1.802 1.279", "Cu 1.275 1.802 -1.279", "Cu 2.551 0.000 0.000", "Cu -1.275 -1.802 1.279", "Cu -2.551 0.000 0.000", "Cu -1.275 1.802 -1.279", "Cu 1.275 -1.803 -1.280", "Cu 1.275 1.803 1.280", "Cu -1.275 -1.803 -1.280", "Cu -1.275 1.803 1.280", "Cu 0.000 -0.001 -2.556", "Cu 0.000 0.001 2.556", "Cu 0.000 3.588 -0.001", "Cu 0.000 -3.588 0.001", "Cu 2.539 0.001 -2.548", "Cu 2.539 -0.001 2.548", "Cu -2.539 0.001 -2.548", "Cu -2.539 -0.001 2.548", "Cu -2.528 -3.576 0.000", "Cu -2.528 3.576 0.000", "Cu 3.795 -1.790 1.269", "Cu 3.795 1.790 -1.269", "Cu -3.795 -1.790 1.269", "Cu -3.795 1.790 -1.269", "Cu 0.000 -3.575 2.540", "Cu 0.000 3.575 -2.540", "Cu 0.000 3.577 2.538", "Cu 0.000 -3.577 -2.538", "Cu 1.265 -1.790 3.806"]}, "run_times": ["r²SCAN relaxation of the perfect crystal, in the DFT code (1 atoms): 12 s on 8 vCPUs (AMD EPYC).", "r²SCAN single points of the perfect crystal, in the DFT code (17 atoms): 338 s on 8 vCPUs (AMD EPYC).", "r²SCAN relaxations and single points along a slip, in the DFT code (17 atoms): 1,095 s on 16 vCPUs (AMD EPYC).", "a search of a guest's sites and forms on the learned potential PET-MAD (136 atoms): 56 s on 16 vCPUs (Intel Xeon).", "r²SCAN runs of the wide cell without a guest, in the DFT code, 2 runs (136 atoms): 257 to 1,100 s each on 16 vCPUs (AMD EPYC 9755, Intel Xeon).", "r²SCAN relaxation and single point of a guest at one site, in the DFT code, 5 runs (136 atoms): 1,520 to 3,996 s each on 16 vCPUs (AMD EPYC 9755, Intel Xeon, Intel Xeon 6975P-C, Intel Xeon Platinum 8375C).", "PBEsol search for the perfect crystal's volume, in the DFT code (1 atoms): 4 s on 8 vCPUs (AMD EPYC).", "PBEsol single points on r²SCAN's structures, in the DFT code, 3 runs (136 atoms): 721 to 1,031 s each on 16 vCPUs (AMD EPYC, Intel Xeon 6975P-C, Intel Xeon Platinum 8375C).", "RPBE search for the perfect crystal's volume, in the DFT code (1 atoms): 6 s on 8 vCPUs (AMD EPYC).", "RPBE single points on r²SCAN's structures, in the DFT code, 3 runs (136 atoms): 331 to 868 s each on 16 vCPUs (AMD EPYC, Intel Xeon, Intel Xeon 6975P-C)."]}